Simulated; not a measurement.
{"material": "R-3m RbDyO₂(10-14) on Fd-3m Bi₂Sn₂O₇(110)", "family": "junctions of semiconductors and insulators", "design": {"substrate": "Bi2Sn2O7", "film": "RbDyO2", "fit": 1}, "method": "One abrupt interface between two stoichiometric slabs in vacuum, at 0 K, with the film strained to the substrate. Indices are on the axes of each space group's standard setting. Each crystal was relaxed beforehand in r²SCAN+rVV10 in VASP. The learned potential PET-MAD ranked its faces and endings, and with D3 chose the arrangement, and but for magnetic metals and some other magnets set the film's thinning and inner displacements and each slab's far face, which DFT holds as they are. r²SCAN+rVV10 in our DFT code (PAW, 480 eV, dipole correction) relaxed up to 6 Å on each side of the interface, and the same atoms of each slab alone, for up to three pairs of endings. The values are those of the pair with the highest work of separation less the cost of its two cuts, which is the potential's less what the bare slabs gain in DFT. Band edges are those of the unstrained bulk crystals in HSE06, plus any spin–orbit shift, lined up by the atoms' potentials in each slab's middle, and followed to the interface along any field there. The spin–orbit shifts of Bi₂Sn₂O₇ are HSE06's own, on that build. They're how far the whole zone's edges move, against the mean potential, when the coupling is turned on. The spin–orbit shifts of RbDyO₂ are from r²SCAN in VASP.", "check_against_measurements": {"summary": "The valence offsets were compared with published measurements on 103 pairs, whatever face was measured, and the conduction offsets on 40, many of them derived from measured gaps. They were 0.91 and 0.93 eV off (root mean square). Half of the valence offsets were within 0.38 eV, but 19 missed by over 1 eV, and the worst by 3.9 eV. Sorted afterwards, those with a face that is said to be made neutral by a partly filled plane, or with a warning of a field, did no better than predicting no change, and those with a gap of over 6 eV were about 1.2 eV off. The work and the dipole are unchecked. About a fifth of the library was added after this comparison: most of its magnets, ordered alloys and semimetals, every crystal of over 24 atoms, and those with Pr, Nd or a noble gas.", "properties": {"valence offset": {"bar": "missed, with a mean error in a change of 0.92 eV, against a bar of 0.35 and 1.76 for predicting no change", "least_change_taken_as_resolved": "0.95 eV"}, "conduction offset": {"bar": "missed, with a mean error in a change of 0.70 eV, against a bar of 0.35 and 1.42 for predicting no change", "least_change_taken_as_resolved": "0.95 eV"}}}, "known_limit": "Where our DFT code holds a lanthanide's 4f shell in the core, it uses pslibrary's PAW files with an added f projector. That projector was set by agreement with VASP, so a repeat in VASP isn't wholly independent. Our DFT code often warns that a k-mesh, which is shifted off Γ, lacks the crystal's symmetry. For 107 bulk crystals with that warning, the HSE06 gaps were within 0.1 eV of VASP's. Its effect on the slabs is untested.", "warnings": ["The 4f electrons of Dy are held in the core, as for a trivalent atom, by pslibrary's PAW files with an added f projector that was set by agreement with VASP.", "Nothing tests how far the two crystals would react in time, or whether this interface could be grown. Other faces, endings or oxygen contents can give very different values."], "caution": "Some of these results are doubtful; see the notes after them.", "substrate": {"formula": "Bi2Sn2O7", "space_group": "Fd-3m", "lattice_lengths_A": [10.61, 10.61, 10.61], "face": "(110)", "cells_in_the_ending": 1, "outer_planes_before_relaxing": "O₂, BiSn at 0.3 Å, O₂ at 0.7 Å, Bi₂Sn₂O₆ at 2.2 Å (the cut goes through a plane of O₄, and leaves it partly filled, with O₂)", "on_the_relaxed_bare_face": "each element's outermost atom lies at a depth of 0.0 Å for O, 0.4 Å for Bi and 0.6 Å for Sn", "hse06_gap_eV": 3.37, "r2scan_rvv10_gap_without_spin_orbit_coupling_eV": 3.09, "spin_orbit_coupling_included": true, "bare_ionisation_energy_eV": 7.22, "bare_electron_affinity_eV": 3.84}, "film": {"formula": "RbDyO2", "space_group": "R-3m", "lattice_lengths_A": [3.466, 3.466, 19.428], "face": "(10-14)", "cells_in_the_ending": 1, "outer_planes_before_relaxing": "RbDyO, O at 0.5 Å, RbDyO at 2.7 Å", "on_the_relaxed_bare_face": "each element's outermost atom lies at a depth of 0.0 Å for Rb, 0.2 Å for O and 0.5 Å for Dy", "note": "The lattice lengths are the unstrained crystal's, and the bare levels the strained film's.", "hse06_gap_eV": 5.04, "r2scan_rvv10_gap_without_spin_orbit_coupling_eV": 4.04, "spin_orbit_coupling_included": true, "bare_ionisation_energy_eV": 4.73, "bare_electron_affinity_eV": -0.31}, "fit": "3 cells of RbDyO₂(10-14) on 1 of Bi₂Sn₂O₇(110), with [20-2-1] along [1-10], in 79.6 Å² and 206 atoms; the film is strained by +2.0% and −1.5% in the plane and +0.3% along its normal", "values": {"valence_offset_eV": 0.42, "conduction_offset_eV": 2.08, "work_of_separation_J_per_m2": 1.01, "shortest_distance_across_A": 2.02, "interface_dipole_eV": -2.07, "alignment": "staggered (type II), with the lower conduction edge in Bi₂Sn₂O₇ and the higher valence edge in RbDyO₂"}, "standard_errors": {}, "definitions": {"valence_offset_eV": "The film's valence edge less the substrate's.", "conduction_offset_eV": "The film's conduction edge less the substrate's.", "work_of_separation_J_per_m2": "The energy to part the interface into two relaxed slabs, with the film still strained.", "shortest_distance_across_A": "The shortest distance between an atom of the substrate and one of the film.", "interface_dipole_eV": "How far joining raises the film's levels against the substrate's, from where a common vacuum level puts them."}, "search": ["the learned potential PET-MAD, with D3's dispersion, relaxed 32 placings, and has a work of separation of 1.03 J/m² for this one", "Bi₂Sn₂O₇ ends, before relaxing and in one cell of its face, in O₂, BiSn at 0.3 Å, O₂ at 0.7 Å, Bi₂Sn₂O₆ at 2.2 Å (the cut goes through a plane of O₄, and leaves it partly filled, with O₂)", "RbDyO₂ ends, before relaxing and in one cell of its face, in RbDyO, O at 0.5 Å, RbDyO at 2.7 Å", "the potential has no spin, and was given Y in place of Dy"], "other_endings": [], "bonding": "shortest distance across 2.02 Å (O–Sn, the film's atom first); contacts within 1.17 times their covalent radii and 0.7 Å of both atoms' shortest: O–Sn 1.3 per nm² at 2.02 Å, O–Bi 1.3 per nm² at 2.29 Å, Dy–O 2.5 per nm² at 2.31–2.61 Å, Rb–O 5.0 per nm² at 2.56–3.32 Å", "structure": {"cell_A": [[7.503, 0.0, 0.0], [0.0, 10.61, 0.0], [0.0, 0.0, 53.76]], "symbols": "O O Bi Sn O O Bi Bi Sn Sn O O O O O O O O O O Bi Bi Sn Sn O O O O Bi Bi Sn Sn O O O O O O O O O O Bi Bi Sn Sn O O O O Bi Bi Sn Sn O O O O O O O O O O Bi Bi Sn Sn O O O O Bi Bi Sn Sn O O O O O O O O O O Bi Bi Sn Sn O O O O Bi Bi Sn Sn O O O O O O O O Bi Sn O O O Rb Dy O O Rb Dy O O Rb Dy O O Rb Dy O O Rb Dy O O Rb Dy O O Rb Dy O O Rb Dy O O Rb Dy O O Rb Dy O O Rb Dy O O Rb Dy O O Rb Dy O O Rb Dy O O Rb Dy O O Rb Dy O O Rb Dy O O Rb Dy O O Rb Dy O O Rb Dy O O Rb Dy O O Rb Dy O O Rb Dy O O Rb Dy O", "substrate_atoms": 110, "positions_from_the_learned_potential_A": [[5.67, 8.4, 6.96], [1.16, 7.92, 6.88], [3.98, 9.72, 7.27], [7.35, 9.35, 7.44], [1.33, 0.12, 7.64], [5.92, 0.25, 7.7], [1.62, 6.99, 8.71], [5.4, 6.33, 9.38], [1.73, 1.24, 9.24], [5.66, 1.37, 9.35], [3.43, 8.52, 8.94], [7.38, 5.56, 9.31], [7.47, 2.26, 9.26], [3.71, 0.93, 8.83], [0.13, 8.5, 9.27], [4.08, 4.67, 9.16], [1.6, 10.59, 10.81], [2.17, 2.69, 10.64], [5.25, 2.57, 10.88], [5.96, 10.57, 10.74], [0.25, 4.08, 10.97], [3.64, 9.12, 11.18], [7.49, 9.26, 11.16], [3.76, 3.96, 11.04], [5.96, 7.95, 11.46], [5.23, 5.38, 11.42], [2.2, 5.23, 11.49], [1.6, 8.02, 11.5], [5.63, 1.33, 12.98], [1.88, 1.33, 12.98], [5.63, 6.63, 12.98], [1.88, 6.63, 12.98], [0.0, 2.65, 12.98], [3.75, 0.0, 12.98], [3.75, 7.49, 12.98], [0.0, 5.77, 12.98], [3.75, 3.12, 12.98], [0.0, 10.15, 12.98], [5.3, 5.31, 14.53], [5.95, 7.96, 14.53], [1.55, 7.96, 14.53], [2.2, 5.31, 14.53], [3.75, 9.28, 14.86], [0.0, 3.98, 14.86], [3.75, 3.98, 14.86], [0.0, 9.28, 14.86], [2.2, 2.65, 15.19], [1.55, 0.0, 15.19], [5.95, 0.0, 15.19], [5.3, 2.65, 15.19], [1.88, 6.63, 16.73], [5.63, 6.63, 16.73], [1.88, 1.33, 16.73], [5.63, 1.33, 16.73], [3.75, 7.96, 16.73], [0.0, 5.31, 16.73], [0.0, 2.19, 16.73], [3.75, 0.46, 16.73], [0.0, 8.42, 16.73], [3.75, 4.84, 16.73], [1.55, 0.0, 18.28], [2.2, 2.65, 18.28], [5.3, 2.65, 18.28], [5.95, 0.0, 18.28], [0.0, 3.98, 18.61], [3.75, 9.28, 18.61], [0.0, 9.28, 18.61], [3.75, 3.98, 18.61], [5.95, 7.96, 18.94], [5.3, 5.31, 18.94], [2.2, 5.31, 18.94], [1.55, 7.96, 18.94], [5.46, 1.61, 20.49], [1.71, 1.17, 20.35], [5.66, 6.6, 20.46], [1.86, 6.6, 20.47], [7.48, 2.63, 20.48], [3.74, 0.01, 20.44], [3.76, 7.44, 20.54], [0.0, 5.76, 20.48], [3.88, 3.25, 20.59], [0.1, 10.17, 20.47], [5.26, 5.46, 22.14], [5.96, 8.08, 21.88], [1.51, 7.98, 21.97], [2.2, 5.21, 21.98], [3.98, 9.12, 22.19], [0.3, 3.99, 22.63], [3.8, 4.07, 22.57], [0.02, 9.34, 22.32], [2.22, 2.87, 23.17], [1.54, 0.09, 22.63], [5.9, 10.54, 22.8], [5.26, 2.65, 22.83], [1.76, 6.95, 24.18], [5.51, 6.41, 24.25], [1.82, 1.19, 24.25], [5.7, 1.28, 24.26], [3.96, 8.15, 24.25], [0.17, 5.35, 24.33], [7.5, 2.17, 24.39], [3.78, 0.93, 24.79], [0.09, 8.52, 24.17], [3.91, 4.96, 24.44], [1.46, 0.05, 25.82], [6.01, 0.05, 25.94], [4.14, 9.35, 26.16], [0.12, 9.17, 26.15], [5.85, 7.97, 26.33], [1.62, 7.78, 26.17], [1.31, 4.05, 46.58], [6.47, 2.29, 46.88], [2.68, 2.29, 46.31], [4.23, 4.06, 46.19], [2.84, 2.29, 44.14], [0.5, 4.06, 43.92], [4.36, 4.06, 43.92], [5.79, 2.29, 43.62], [4.36, 4.06, 41.59], [2.09, 2.29, 41.33], [5.84, 2.29, 41.33], [7.32, 4.06, 41.06], [5.91, 2.29, 39.03], [3.64, 4.06, 38.77], [7.4, 4.06, 38.77], [1.37, 2.29, 38.5], [7.47, 4.06, 36.47], [5.2, 2.29, 36.21], [1.45, 2.29, 36.2], [2.93, 4.06, 35.94], [1.52, 2.29, 33.91], [6.75, 4.06, 33.65], [3.0, 4.06, 33.64], [4.49, 2.29, 33.38], [3.05, 4.06, 31.42], [0.83, 2.35, 30.95], [4.47, 2.28, 31.06], [5.97, 4.04, 30.84], [4.58, 2.27, 28.81], [2.29, 0.85, 28.27], [6.07, 0.66, 28.49], [7.41, 2.35, 28.33], [1.31, 7.59, 46.58], [6.47, 5.83, 46.88], [2.68, 5.83, 46.31], [4.23, 7.59, 46.19], [2.84, 5.83, 44.14], [0.5, 7.6, 43.92], [4.36, 7.6, 43.92], [5.79, 5.83, 43.62], [4.36, 7.6, 41.59], [2.09, 5.83, 41.33], [5.84, 5.83, 41.33], [7.32, 7.59, 41.06], [5.91, 5.83, 39.03], [3.64, 7.6, 38.77], [7.4, 7.59, 38.77], [1.37, 5.82, 38.5], [7.47, 7.6, 36.47], [5.2, 5.83, 36.21], [1.45, 5.83, 36.2], [2.93, 7.59, 35.94], [1.52, 5.83, 33.91], [6.75, 7.6, 33.65], [3.0, 7.59, 33.64], [4.49, 5.82, 33.38], [3.04, 7.6, 31.38], [0.8, 5.74, 31.04], [4.48, 5.82, 31.09], [5.98, 7.64, 30.81], [4.59, 5.83, 28.85], [1.56, 4.19, 26.61], [6.01, 4.05, 28.65], [7.42, 5.74, 28.43], [1.31, 0.52, 46.58], [6.47, 9.36, 46.88], [2.68, 9.36, 46.31], [4.23, 0.52, 46.19], [2.84, 9.36, 44.14], [0.5, 0.52, 43.92], [4.36, 0.52, 43.92], [5.79, 9.36, 43.62], [4.36, 0.52, 41.59], [2.09, 9.37, 41.33], [5.84, 9.36, 41.33], [7.32, 0.52, 41.06], [5.91, 9.37, 39.03], [3.64, 0.52, 38.77], [7.4, 0.52, 38.77], [1.37, 9.36, 38.5], [7.47, 0.52, 36.47], [5.2, 9.37, 36.21], [1.45, 9.36, 36.2], [2.93, 0.52, 35.94], [1.52, 9.37, 33.91], [6.75, 0.52, 33.65], [3.0, 0.52, 33.64], [4.49, 9.36, 33.38], [3.04, 0.51, 31.37], [0.82, 9.38, 30.93], [4.5, 9.37, 31.02], [5.99, 0.49, 30.73], [4.51, 9.39, 28.63], [2.32, 7.27, 28.57], [6.08, 7.44, 28.56], [0.02, 9.39, 28.17]], "relaxed_positions_A": [[5.67, 8.4, 6.96], [1.16, 7.92, 6.88], [3.98, 9.72, 7.27], [7.35, 9.35, 7.44], [1.33, 0.12, 7.64], [5.92, 0.25, 7.7], [1.62, 6.99, 8.71], [5.4, 6.33, 9.38], [1.73, 1.24, 9.24], [5.66, 1.37, 9.35], [3.43, 8.52, 8.94], [7.38, 5.56, 9.31], [7.47, 2.26, 9.26], [3.71, 0.93, 8.83], [0.13, 8.5, 9.27], [4.08, 4.67, 9.16], [1.6, 10.59, 10.81], [2.17, 2.69, 10.64], [5.25, 2.57, 10.88], [5.96, 10.57, 10.74], [0.25, 4.08, 10.97], [3.64, 9.12, 11.18], [7.49, 9.26, 11.16], [3.76, 3.96, 11.04], [5.96, 7.95, 11.46], [5.23, 5.38, 11.42], [2.2, 5.23, 11.49], [1.6, 8.02, 11.5], [5.63, 1.33, 12.98], [1.88, 1.33, 12.98], [5.63, 6.63, 12.98], [1.88, 6.63, 12.98], [0.0, 2.65, 12.98], [3.75, 0.0, 12.98], [3.75, 7.49, 12.98], [0.0, 5.77, 12.98], [3.75, 3.12, 12.98], [0.0, 10.15, 12.98], [5.3, 5.31, 14.53], [5.95, 7.96, 14.53], [1.55, 7.96, 14.53], [2.2, 5.31, 14.53], [3.75, 9.28, 14.86], [0.0, 3.98, 14.86], [3.75, 3.98, 14.86], [0.0, 9.28, 14.86], [2.2, 2.65, 15.19], [1.55, 0.0, 15.19], [5.95, 0.0, 15.19], [5.3, 2.65, 15.19], [1.88, 6.63, 16.73], [5.63, 6.63, 16.73], [1.88, 1.33, 16.73], [5.63, 1.33, 16.73], [3.75, 7.96, 16.73], [0.0, 5.31, 16.73], [0.0, 2.19, 16.73], [3.75, 0.46, 16.73], [0.0, 8.42, 16.73], [3.75, 4.84, 16.73], [1.55, 0.0, 18.28], [2.2, 2.65, 18.28], [5.3, 2.65, 18.28], [5.95, 0.0, 18.28], [0.0, 3.98, 18.61], [3.75, 9.28, 18.61], [0.0, 9.28, 18.61], [3.75, 3.98, 18.61], [5.95, 7.96, 18.94], [5.3, 5.31, 18.94], [2.2, 5.31, 18.94], [1.55, 7.96, 18.94], [5.46, 1.61, 20.53], [1.71, 1.16, 20.37], [5.67, 6.6, 20.46], [1.86, 6.6, 20.48], [7.45, 2.63, 20.45], [3.71, 0.01, 20.41], [3.76, 7.44, 20.52], [0.0, 5.77, 20.45], [3.89, 3.25, 20.58], [0.11, 10.16, 20.47], [5.25, 5.46, 22.14], [5.97, 8.09, 21.85], [1.52, 7.98, 21.95], [2.2, 5.2, 21.96], [3.97, 9.08, 22.2], [0.29, 3.98, 22.66], [3.8, 4.06, 22.56], [0.03, 9.33, 22.33], [2.21, 2.86, 23.13], [1.54, 0.1, 22.64], [5.91, 10.54, 22.81], [5.24, 2.63, 22.8], [1.75, 6.93, 24.2], [5.5, 6.39, 24.26], [1.83, 1.21, 24.25], [5.69, 1.28, 24.26], [3.99, 8.04, 24.17], [0.22, 5.28, 24.37], [7.49, 2.18, 24.36], [3.77, 1.0, 24.81], [0.09, 8.51, 24.18], [3.91, 4.93, 24.43], [1.45, 0.06, 25.8], [6.0, 0.05, 25.94], [4.17, 9.33, 26.22], [0.12, 9.17, 26.14], [5.85, 7.95, 26.3], [1.65, 7.8, 26.16], [1.27, 4.05, 46.52], [6.43, 2.28, 46.82], [2.63, 2.28, 46.25], [4.19, 4.05, 46.13], [2.79, 2.28, 44.09], [0.46, 4.05, 43.86], [4.32, 4.05, 43.86], [5.75, 2.29, 43.56], [4.31, 4.06, 41.53], [2.05, 2.29, 41.27], [5.8, 2.28, 41.27], [7.28, 4.05, 41.01], [5.87, 2.29, 38.97], [3.6, 4.05, 38.71], [7.35, 4.05, 38.71], [1.33, 2.28, 38.45], [7.42, 4.06, 36.41], [5.16, 2.29, 36.15], [1.41, 2.28, 36.15], [2.89, 4.05, 35.88], [1.48, 2.29, 33.85], [6.71, 4.05, 33.59], [2.96, 4.05, 33.59], [4.44, 2.28, 33.32], [3.04, 4.05, 31.34], [0.81, 2.34, 30.96], [4.44, 2.28, 31.02], [5.95, 4.04, 30.8], [4.58, 2.26, 28.76], [2.28, 0.86, 28.27], [6.08, 0.67, 28.48], [7.42, 2.35, 28.32], [1.27, 7.59, 46.52], [6.43, 5.82, 46.82], [2.63, 5.82, 46.25], [4.19, 7.59, 46.13], [2.79, 5.82, 44.09], [0.46, 7.59, 43.86], [4.32, 7.59, 43.86], [5.75, 5.82, 43.56], [4.31, 7.59, 41.53], [2.05, 5.82, 41.27], [5.8, 5.82, 41.27], [7.28, 7.59, 41.01], [5.87, 5.82, 38.97], [3.6, 7.59, 38.71], [7.35, 7.59, 38.71], [1.33, 5.82, 38.45], [7.42, 7.59, 36.41], [5.16, 5.82, 36.15], [1.41, 5.82, 36.15], [2.89, 7.59, 35.88], [1.48, 5.82, 33.85], [6.71, 7.59, 33.59], [2.96, 7.59, 33.59], [4.44, 5.82, 33.32], [3.03, 7.6, 31.31], [0.78, 5.73, 31.03], [4.45, 5.81, 31.05], [5.96, 7.64, 30.76], [4.59, 5.83, 28.8], [1.6, 4.17, 26.68], [6.0, 4.04, 28.63], [7.43, 5.73, 28.4], [1.27, 0.51, 46.52], [6.43, 9.36, 46.82], [2.63, 9.36, 46.25], [4.19, 0.51, 46.13], [2.79, 9.36, 44.09], [0.46, 0.52, 43.86], [4.32, 0.52, 43.86], [5.75, 9.36, 43.56], [4.31, 0.52, 41.53], [2.05, 9.36, 41.27], [5.8, 9.36, 41.27], [7.28, 0.51, 41.01], [5.87, 9.36, 38.97], [3.6, 0.52, 38.71], [7.35, 0.52, 38.71], [1.33, 9.36, 38.45], [7.42, 0.52, 36.41], [5.16, 9.36, 36.15], [1.41, 9.36, 36.15], [2.89, 0.51, 35.88], [1.48, 9.36, 33.85], [6.71, 0.52, 33.59], [2.96, 0.52, 33.59], [4.44, 9.36, 33.32], [3.02, 0.5, 31.29], [0.79, 9.38, 30.92], [4.48, 9.36, 31.02], [5.97, 0.48, 30.68], [4.49, 9.39, 28.49], [2.3, 7.25, 28.57], [6.08, 7.41, 28.54], [0.01, 9.38, 28.15]], "largest_force_eV_per_A": 0.072}, "notes_on_the_results": {"warnings": ["Bi₂Sn₂O₇'s bare levels, and so the dipole, are those of its partly filled plane, and may be far from a real surface's. So may the line-up, where the crystals hardly bond.", "The joined cell has rearranged, moving an atom of Rb in RbDyO₂ by 1.9 Å, and another search could end elsewhere.", "The crystals have begun to react or mix, and the values include that. These atoms have lost at least half of their shortest bonds to their own crystal, and are bonded to the other: 1 Rb of RbDyO₂ (from O to O).", "The comparison with measurements had no search of the whole zone, and took every spin–orbit shift from r²SCAN, so it doesn't test how the edges of Bi₂Sn₂O₇ are found here."]}, "run_times": ["structure search with the learned potential PET-MAD and D3 (206 atoms): 1,012 s on 16 vCPUs (AMD EPYC).", "r²SCAN+rVV10 potentials and edges of a bulk crystal in our DFT code, 2 runs (4 to 22 atoms): 6 to 18 s each on 16 vCPUs (AMD EPYC).", "HSE06 band edges of a bulk crystal in our DFT code (22 atoms): 12 s on 60 vCPUs (AMD EPYC).", "HSE06 band edges of a bulk crystal in our DFT code (4 atoms): 16 s on 16 vCPUs (AMD EPYC).", "r²SCAN+rVV10 relaxation of a slab in our DFT code, 3 runs (96 to 206 atoms): 101 to 1,029 s each on 16 vCPUs (AMD EPYC, Intel Xeon).", "r²SCAN+rVV10 single point of a slab in our DFT code, 3 runs (96 to 206 atoms): 64 to 225 s each on 16 vCPUs (AMD EPYC, Intel Xeon).", "HSE06 band edges of Bi₂Sn₂O₇, at listed points and over the zone, in our DFT code (22 atoms): 24 s on 16 vCPUs (AMD EPYC).", "HSE06 band edges of Bi₂Sn₂O₇ over the zone, without and with spin–orbit coupling, each started from r²SCAN, in our DFT code (22 atoms): 488 s on 16 vCPUs (Intel Xeon).", "HSE06 band edges of RbDyO₂, at listed points and over the zone, in our DFT code (4 atoms): 9 s on 16 vCPUs (Intel Xeon)."]}